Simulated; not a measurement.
{"series": "Local modes of an interstitial H paired with another defect, in anatase TiO₂", "what_changes": "the partner, with the pair's charge", "about": "These values are gathered from the members' own records, and the series may have further members that aren't given here. A pair of members is compared in the methods that have both. The methods disagree on it if two put it in opposite orders, each by more than any stated margin, and it's otherwise too close to tell if one is within that margin. Signs are counted likewise. A percentage is null where the mean size is within the margin. Agreement between methods doesn't show that they're right.", "quantities": [{"quantity": "the harmonic wavenumber of the highest local vibrational mode of the defect's light atoms and their neighbours, in cm⁻¹", "methods_and_checks": ["Plane-wave PAW DFT in VASP, by finite displacements, in cells of 64 to 224 sites. Each method relaxes the defect itself, on one fixed lattice. A mode counts as local only outside the host's phonon bands, so a defect with none may still vibrate faster than one whose mode lies in a gap between them. Another method's value is for the mode that is highest in r²SCAN, though it may not be that method's own highest. It's r²SCAN's value times their ratio, which may be from a smaller cell or fewer k-points. A small v is a vacancy. For modes of H, r²SCAN passed a check against 43 measured lines, mostly stretches, in Si, Ge, III–V and II–VI compounds and oxides. Taking the anharmonic fundamental where one is given, it was 3.3% off on average and 12% at worst, and its changes between defects in one host were 15% off, with the right sign in all 61 that were over 3%. Ten of those stretches have only a harmonic value, which was 5% too high on average. With the same anharmonic shifts, HSE06 was about 4% off (mostly too high), PBEsol 6% (mostly too low) and RPBE 3%."], "members": [{"member": "v_O–H_i(+1)", "note": "In r²SCAN it lies 46% above the host's phonon bands. The light atom with the largest share is H (95%), which is nearest to Ti at 2.03 Å and Ti at 2.03 Å. The H is substitutional.", "r²SCAN": 1296.0, "HSE06": 1284.0, "PBEsol": 1254.0, "RPBE": 1332.0}, {"member": "v_Ti–H_i(-3)", "note": "In r²SCAN it lies 269% above the host's phonon bands. The light atom with the largest share is H (94%), which is nearest to O at 0.99 Å.", "r²SCAN": 3265.0, "HSE06": 3405.0, "PBEsol": 2835.0, "RPBE": 3062.0}, {"member": "H_i–H_i(+2)", "note": "In r²SCAN it lies 303% above the host's phonon bands. The light atom with the largest share is H (70%), which is nearest to O at 0.98 Å.", "r²SCAN": 3574.0, "HSE06": 3640.0, "PBEsol": 3413.0, "RPBE": 3508.0}, {"member": "N_O–H_i(0)", "note": "In r²SCAN it lies 280% above the host's phonon bands. The light atom with the largest share is H (94%), which is nearest to N at 1.03 Å.", "r²SCAN": 3366.0, "HSE06": 3409.0, "PBEsol": 3225.0, "RPBE": 3314.0}, {"member": "F_O–H_i(+2)", "note": "In r²SCAN it lies 303% above the host's phonon bands. The light atom with the largest share is H (94%), which is nearest to O at 0.98 Å. Its name may not fit its structure.", "r²SCAN": 3572.0, "HSE06": 3640.0, "PBEsol": 3413.0, "RPBE": 3503.0}, {"member": "Mg_Ti–H_i(-1)", "note": "In r²SCAN it lies 308% above the host's phonon bands. The light atom with the largest share is H (94%), which is nearest to O at 0.97 Å.", "r²SCAN": 3617.0, "HSE06": 3684.0, "PBEsol": 3462.0, "RPBE": 3551.0}, {"member": "Al_Ti–H_i(0)", "note": "In r²SCAN it lies 304% above the host's phonon bands. The light atom with the largest share is H (94%), which is nearest to O at 0.98 Å.", "r²SCAN": 3578.0, "HSE06": 3643.0, "PBEsol": 3416.0, "RPBE": 3521.0}, {"member": "Y_Ti–H_i(0)", "note": "In r²SCAN it lies 310% above the host's phonon bands. The light atom with the largest share is H (94%), which is nearest to O at 0.97 Å.", "r²SCAN": 3635.0, "HSE06": 3701.0, "PBEsol": 3470.0, "RPBE": 3562.0}], "agreement": {"margin": 10.0, "all methods": {"on_each_member's_sign": {"agree": 8, "disagree": 0}, "on_each_pair's_order": {"agree": 23, "disagree": 0, "too_close_to_tell": 5}}, "HSE06 against r²SCAN": {"on_each_member's_sign": {"agree": 8, "disagree": 0}, "on_each_pair's_order": {"agree": 24, "disagree": 0, "too_close_to_tell": 4}, "mean_difference": 62.9, "mean_absolute_difference_as_percent_of_the_mean_size": 2.0, "mean_absolute_difference_in_changes_between_members_as_percent_of_their_mean_size": 6.4}, "PBEsol against r²SCAN": {"on_each_member's_sign": {"agree": 8, "disagree": 0}, "on_each_pair's_order": {"agree": 24, "disagree": 0, "too_close_to_tell": 4}, "mean_difference": -177.0, "mean_absolute_difference_as_percent_of_the_mean_size": 5.5, "mean_absolute_difference_in_changes_between_members_as_percent_of_their_mean_size": 15.2}, "RPBE against r²SCAN": {"on_each_member's_sign": {"agree": 8, "disagree": 0}, "on_each_pair's_order": {"agree": 25, "disagree": 0, "too_close_to_tell": 3}, "mean_difference": -68.8, "mean_absolute_difference_as_percent_of_the_mean_size": 2.4, "mean_absolute_difference_in_changes_between_members_as_percent_of_their_mean_size": 9.7}}}]}